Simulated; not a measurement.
{"material": "R-3m RbHoO₂(10-14) on R-3m BaTiF₆(10-10)", "family": "junctions of semiconductors and insulators", "design": {"substrate": "BaTiF6", "film": "RbHoO2", "fit": 1}, "method": "One abrupt interface between two stoichiometric slabs in vacuum, at 0 K, with the film strained to the substrate. Indices are on the axes of each space group's standard setting. Each crystal was relaxed beforehand in r²SCAN+rVV10 in VASP. The learned potential PET-MAD ranked its faces and endings, and with D3 chose the arrangement, and but for magnetic metals and some other magnets set the film's thinning and inner displacements and each slab's far face, which DFT holds as they are. r²SCAN+rVV10 in our DFT code (PAW, 480 eV, dipole correction) relaxed up to 6 Å on each side of the interface, and the same atoms of each slab alone, for up to three pairs of endings. The values are those of the pair with the highest work of separation less the cost of its two cuts, which is the potential's less what the bare slabs gain in DFT. Band edges are those of the unstrained bulk crystals in HSE06, plus any spin–orbit shift from r²SCAN in VASP, lined up by the atoms' potentials in each slab's middle, and followed to the interface along any field there.", "check_against_measurements": {"summary": "The valence offsets were compared with published measurements on 103 pairs, whatever face was measured, and the conduction offsets on 40, many of them derived from measured gaps. They were 0.91 and 0.93 eV off (root mean square). Half of the valence offsets were within 0.38 eV, but 19 missed by over 1 eV, and the worst by 3.9 eV. Sorted afterwards, those with a face that is said to be made neutral by a partly filled plane, or with a warning of a field, did no better than predicting no change, and those with a gap of over 6 eV were about 1.2 eV off. The work and the dipole are unchecked. About a fifth of the library was added after this comparison: most of its magnets, ordered alloys and semimetals, every crystal of over 24 atoms, and those with Pr, Nd or a noble gas.", "properties": {"valence offset": {"bar": "missed, with a mean error in a change of 0.92 eV, against a bar of 0.35 and 1.76 for predicting no change", "least_change_taken_as_resolved": "0.95 eV"}, "conduction offset": {"bar": "missed, with a mean error in a change of 0.70 eV, against a bar of 0.35 and 1.42 for predicting no change", "least_change_taken_as_resolved": "0.95 eV"}}}, "known_limit": "Where our DFT code holds a lanthanide's 4f shell in the core, it uses pslibrary's PAW files with an added f projector. That projector was set by agreement with VASP, so a repeat in VASP isn't wholly independent.", "warnings": ["The 4f electrons of Ho are held in the core, as for a trivalent atom, by pslibrary's PAW files with an added f projector that was set by agreement with VASP.", "Nothing tests how far the two crystals would react in time, or whether this interface could be grown. Other faces, endings or oxygen contents can give very different values."], "caution": "Some of these results are doubtful; see the notes after them.", "substrate": {"formula": "BaTiF6", "space_group": "R-3m", "lattice_lengths_A": [7.346, 7.346, 7.177], "face": "(10-10)", "cells_in_the_ending": 1, "outer_planes_before_relaxing": "F, F₂ at 0.7 Å, BaTi at 1.5 Å, F₃ at 2.2 Å (the cut goes through a plane of F₃, and leaves it partly filled, with F)", "on_the_relaxed_bare_face": "each element's outermost atom lies at a depth of 0.0 Å for F, 1.3 Å for Ti and 1.6 Å for Ba", "hse06_gap_eV": 6.64, "r2scan_rvv10_gap_without_spin_orbit_coupling_eV": 4.98, "spin_orbit_coupling_included": true, "bare_ionisation_energy_eV": 10.59, "bare_electron_affinity_eV": 3.96}, "film": {"formula": "RbHoO2", "space_group": "R-3m", "lattice_lengths_A": [3.446, 3.446, 19.424], "face": "(10-14)", "cells_in_the_ending": 1, "outer_planes_before_relaxing": "RbHoO, O at 0.5 Å, RbHoO at 2.7 Å", "on_the_relaxed_bare_face": "each element's outermost atom lies at a depth of 0.0 Å for Rb, 0.3 Å for O and 0.5 Å for Ho", "note": "The lattice lengths are the unstrained crystal's, and the bare levels the strained film's.", "hse06_gap_eV": 5.06, "r2scan_rvv10_gap_without_spin_orbit_coupling_eV": 4.07, "spin_orbit_coupling_included": true, "bare_ionisation_energy_eV": 4.69, "bare_electron_affinity_eV": -0.38}, "fit": "2 cells of RbHoO₂(10-14) on 1 of BaTiF₆(10-10), with [1-210] along [0001], in 52.7 Å² and 136 atoms; the film is strained by +4.1% and −3.3% in the plane and +0.5% along its normal", "values": {"valence_offset_eV": 5.22, "conduction_offset_eV": 3.65, "work_of_separation_J_per_m2": 0.6, "shortest_distance_across_A": 2.38, "interface_dipole_eV": -0.68, "alignment": "staggered (type II), with the lower conduction edge in BaTiF₆ and the higher valence edge in RbHoO₂"}, "standard_errors": {}, "definitions": {"valence_offset_eV": "The film's valence edge less the substrate's.", "conduction_offset_eV": "The film's conduction edge less the substrate's.", "work_of_separation_J_per_m2": "The energy to part the interface into two relaxed slabs, with the film still strained.", "shortest_distance_across_A": "The shortest distance between an atom of the substrate and one of the film.", "interface_dipole_eV": "How far joining raises the film's levels against the substrate's, from where a common vacuum level puts them."}, "search": ["the learned potential PET-MAD, with D3's dispersion, relaxed 32 placings, and has a work of separation of 0.85 J/m² for this one", "BaTiF₆ ends, before relaxing and in one cell of its face, in F, F₂ at 0.7 Å, BaTi at 1.5 Å, F₃ at 2.2 Å (the cut goes through a plane of F₃, and leaves it partly filled, with F)", "RbHoO₂ ends, before relaxing and in one cell of its face, in RbHoO, O at 0.5 Å, RbHoO at 2.7 Å", "the potential has no spin, and was given Y in place of Ho"], "other_endings": [], "bonding": "shortest distance across 2.38 Å (Ho–F, the film's atom first); contacts within 1.17 times their covalent radii and 0.7 Å of both atoms' shortest: Ho–F 3.8 per nm² at 2.38–2.43 Å, O–Ba 1.9 per nm² at 2.49 Å, Rb–F 3.8 per nm² at 2.90–3.21 Å", "structure": {"cell_A": [[7.177, 0.0, 0.0], [0.0, 7.346, 0.0], [0.0, 0.0, 53.76]], "symbols": "F F F Ba Ti F F F F F F Ba Ti F F F F F F Ba Ti F F F F F F Ba Ti F F F F F F Ba Ti F F F F F F Ba Ti F F F F F F Ba Ti F F F F F F Ba Ti F F F F F F Ba Ti F F F O Rb Ho O O Rb Ho O O Rb Ho O O Rb Ho O O Rb Ho O O Rb Ho O O Rb Ho O O Rb Ho O O Rb Ho O O Rb Ho O O Rb Ho O O Rb Ho O O Rb Ho O O Rb Ho O O Rb Ho O O Rb Ho O", "substrate_atoms": 72, "positions_from_the_learned_potential_A": [[4.72, 0.0, 6.79], [7.17, 1.25, 7.45], [0.01, 6.11, 7.45], [2.39, 0.0, 8.4], [6.0, 0.0, 8.12], [7.14, 3.68, 8.96], [4.88, 6.01, 8.94], [4.88, 1.34, 8.94], [2.31, 4.94, 9.49], [2.31, 2.41, 9.49], [7.06, 0.0, 9.72], [4.8, 3.68, 10.37], [1.18, 3.68, 10.31], [2.44, 0.0, 11.04], [0.13, 2.38, 11.15], [0.13, 4.97, 11.15], [4.7, 1.29, 11.76], [4.7, 6.06, 11.76], [2.38, 3.68, 11.77], [7.16, 0.0, 12.45], [3.59, 7.35, 12.54], [4.85, 3.67, 13.14], [2.46, 6.05, 13.26], [2.46, 1.29, 13.26], [7.11, 4.97, 13.89], [7.11, 2.38, 13.89], [4.72, 7.35, 14.01], [2.39, 3.67, 14.64], [5.98, 3.67, 14.64], [0.07, 7.35, 15.26], [4.85, 2.38, 15.39], [4.85, 4.97, 15.39], [2.33, 1.29, 16.01], [2.33, 6.05, 16.01], [7.11, 3.67, 16.13], [4.78, 7.35, 16.76], [1.2, 7.35, 16.76], [2.46, 3.67, 17.39], [0.07, 6.05, 17.51], [0.07, 1.29, 17.51], [4.72, 4.97, 18.13], [4.72, 2.38, 18.13], [2.33, 7.35, 18.25], [0.0, 3.67, 18.88], [3.59, 3.67, 18.88], [4.85, 7.35, 19.51], [2.46, 2.38, 19.63], [2.46, 4.97, 19.63], [7.11, 1.29, 20.25], [7.11, 6.05, 20.25], [4.72, 3.67, 20.37], [2.38, 0.01, 20.9], [5.99, 0.02, 21.0], [6.95, 3.25, 22.23], [4.77, 6.06, 21.66], [4.89, 1.26, 21.83], [1.74, 4.84, 22.98], [2.27, 2.33, 22.51], [0.05, 7.29, 22.4], [4.49, 3.88, 23.08], [1.02, 3.16, 23.6], [3.06, 7.33, 23.7], [0.52, 1.63, 24.45], [6.88, 4.07, 24.67], [4.7, 1.8, 24.69], [5.54, 6.4, 24.1], [2.27, 3.46, 24.95], [0.89, 6.41, 25.25], [4.32, 0.02, 25.08], [3.64, 5.69, 25.56], [2.98, 0.63, 26.3], [5.77, 0.18, 26.32], [6.3, 4.23, 46.64], [4.51, 6.52, 46.97], [4.5, 2.89, 46.36], [6.3, 1.34, 46.22], [4.5, 2.76, 44.21], [6.3, 5.03, 43.97], [6.3, 1.26, 43.95], [4.5, 7.2, 43.63], [6.3, 1.31, 41.63], [4.5, 3.51, 41.35], [4.5, 7.18, 41.35], [6.3, 5.71, 41.07], [4.5, 7.15, 39.08], [6.3, 2.0, 38.8], [6.3, 5.67, 38.79], [4.5, 4.2, 38.51], [6.3, 5.64, 36.52], [4.5, 0.49, 36.24], [4.5, 4.16, 36.24], [6.3, 2.69, 35.96], [4.5, 4.13, 33.97], [6.3, 6.33, 33.69], [6.3, 2.65, 33.68], [4.5, 1.18, 33.4], [6.29, 2.65, 31.45], [4.5, 4.8, 31.01], [4.5, 1.25, 31.08], [6.32, 7.08, 30.82], [4.51, 1.21, 28.86], [2.78, 3.36, 27.68], [2.76, 7.09, 28.58], [4.49, 5.66, 28.47], [2.71, 4.23, 46.64], [0.92, 6.52, 46.97], [0.91, 2.89, 46.36], [2.71, 1.34, 46.22], [0.91, 2.76, 44.21], [2.71, 5.03, 43.97], [2.71, 1.26, 43.95], [0.91, 7.2, 43.63], [2.71, 1.31, 41.63], [0.91, 3.51, 41.35], [0.91, 7.18, 41.35], [2.71, 5.71, 41.07], [0.91, 7.15, 39.08], [2.71, 2.0, 38.8], [2.71, 5.67, 38.79], [0.91, 4.2, 38.51], [2.71, 5.64, 36.52], [0.91, 0.49, 36.24], [0.91, 4.16, 36.24], [2.71, 2.69, 35.96], [0.91, 4.13, 33.97], [2.71, 6.33, 33.69], [2.71, 2.65, 33.68], [0.91, 1.18, 33.4], [2.71, 2.65, 31.45], [0.92, 4.73, 30.77], [0.91, 1.23, 31.06], [2.68, 7.09, 30.78], [0.89, 1.21, 28.83], [6.26, 3.21, 27.52], [6.24, 7.05, 28.62], [0.91, 5.84, 27.79]], "relaxed_positions_A": [[4.72, 0.0, 6.79], [7.17, 1.25, 7.45], [0.01, 6.11, 7.45], [2.39, 0.0, 8.4], [6.0, 0.0, 8.12], [7.14, 3.68, 8.96], [4.88, 6.01, 8.94], [4.88, 1.34, 8.94], [2.31, 4.94, 9.49], [2.31, 2.41, 9.49], [7.06, 0.0, 9.72], [4.8, 3.68, 10.37], [1.18, 3.68, 10.31], [2.44, 0.0, 11.04], [0.13, 2.38, 11.15], [0.13, 4.97, 11.15], [4.7, 1.29, 11.76], [4.7, 6.06, 11.76], [2.38, 3.68, 11.77], [7.16, 0.0, 12.45], [3.59, 7.35, 12.54], [4.85, 3.67, 13.14], [2.46, 6.05, 13.26], [2.46, 1.29, 13.26], [7.11, 4.97, 13.89], [7.11, 2.38, 13.89], [4.72, 7.35, 14.01], [2.39, 3.67, 14.64], [5.98, 3.67, 14.64], [0.07, 7.35, 15.26], [4.85, 2.38, 15.39], [4.85, 4.97, 15.39], [2.33, 1.29, 16.01], [2.33, 6.05, 16.01], [7.11, 3.67, 16.13], [4.78, 7.35, 16.76], [1.2, 7.35, 16.76], [2.46, 3.67, 17.39], [0.07, 6.05, 17.51], [0.07, 1.29, 17.51], [4.72, 4.97, 18.13], [4.72, 2.38, 18.13], [2.33, 7.35, 18.25], [0.0, 3.67, 18.88], [3.59, 3.67, 18.88], [4.85, 7.35, 19.51], [2.46, 2.38, 19.63], [2.46, 4.97, 19.63], [7.11, 1.29, 20.25], [7.11, 6.05, 20.25], [4.72, 3.67, 20.37], [2.39, 0.02, 21.0], [5.99, 0.01, 21.02], [6.93, 3.27, 22.22], [4.77, 6.05, 21.64], [4.88, 1.27, 21.8], [1.74, 4.84, 22.99], [2.26, 2.35, 22.46], [0.05, 7.29, 22.39], [4.48, 3.91, 23.18], [1.0, 3.15, 23.59], [3.08, 7.32, 23.67], [0.5, 1.59, 24.37], [6.87, 4.05, 24.66], [4.71, 1.75, 24.61], [5.57, 6.39, 24.07], [2.27, 3.39, 24.93], [0.9, 6.38, 25.33], [4.34, -0.01, 25.08], [3.66, 5.62, 25.45], [3.0, 0.57, 26.28], [5.78, 0.18, 26.29], [6.28, 4.28, 46.5], [4.5, 6.57, 46.82], [4.49, 2.94, 46.22], [6.28, 1.4, 46.08], [4.49, 2.81, 44.06], [6.28, 5.08, 43.83], [6.28, 1.31, 43.81], [4.49, 7.25, 43.49], [6.28, 1.37, 41.49], [4.49, 3.57, 41.21], [4.49, 7.24, 41.21], [6.28, 5.76, 40.92], [4.49, 7.2, 38.94], [6.28, 2.06, 38.65], [6.28, 5.73, 38.65], [4.49, 4.25, 38.37], [6.28, 5.69, 36.38], [4.49, 0.55, 36.1], [4.49, 4.22, 36.1], [6.28, 2.74, 35.81], [4.49, 4.18, 33.83], [6.28, 6.38, 33.54], [6.28, 2.71, 33.54], [4.49, 1.23, 33.26], [6.28, 2.67, 31.29], [4.48, 4.85, 30.97], [4.49, 1.29, 31.01], [6.3, 7.12, 30.73], [4.5, 1.2, 28.76], [2.76, 3.34, 27.79], [2.75, 7.1, 28.56], [4.48, 5.7, 28.37], [2.69, 4.28, 46.5], [0.91, 6.57, 46.82], [0.9, 2.94, 46.22], [2.69, 1.4, 46.08], [0.9, 2.81, 44.06], [2.7, 5.08, 43.83], [2.69, 1.31, 43.81], [0.9, 7.25, 43.49], [2.69, 1.37, 41.49], [0.9, 3.57, 41.21], [0.9, 7.24, 41.21], [2.69, 5.76, 40.92], [0.9, 7.2, 38.94], [2.69, 2.06, 38.65], [2.69, 5.73, 38.65], [0.9, 4.25, 38.37], [2.69, 5.69, 36.38], [0.9, 0.55, 36.1], [0.9, 4.22, 36.1], [2.69, 2.74, 35.81], [0.9, 4.18, 33.83], [2.69, 6.38, 33.54], [2.69, 2.71, 33.54], [0.9, 1.23, 33.26], [2.7, 2.67, 31.28], [0.9, 4.8, 30.82], [0.9, 1.27, 30.98], [2.67, 7.13, 30.7], [0.88, 1.2, 28.74], [6.27, 3.26, 27.72], [6.22, 7.07, 28.58], [0.9, 5.83, 27.76]], "largest_force_eV_per_A": 0.023}, "notes_on_the_results": {"warnings": ["BaTiF₆'s bare levels, and so the dipole, are those of its partly filled plane, and may be far from a real surface's. So may the line-up, where the crystals hardly bond.", "In the slab of RbHoO₂, the elements' potentials have shifted from the bulk's by amounts that differ by 0.56 eV, and their mean places its edges.", "The joined cell has rearranged, moving an atom of F in BaTiF₆ by 1.4 Å, and another search could end elsewhere."]}, "run_times": ["structure search with the learned potential PET-MAD and D3 (136 atoms): 453 s on 16 vCPUs (AMD EPYC).", "r²SCAN+rVV10 potentials and edges of a bulk crystal in our DFT code, 2 runs (4 to 8 atoms): 5 s each on 16 vCPUs (AMD EPYC).", "HSE06 band edges of a bulk crystal in our DFT code (8 atoms): 7 s on 16 vCPUs (AMD EPYC).", "HSE06 band edges of a bulk crystal in our DFT code (4 atoms): 18 s on 16 vCPUs (AMD EPYC).", "r²SCAN+rVV10 relaxation of a slab in our DFT code, 3 runs (64 to 136 atoms): 35 to 440 s each on 16 vCPUs (AMD EPYC, Intel Xeon).", "r²SCAN+rVV10 single point of a slab in our DFT code, 3 runs (64 to 136 atoms): 38 to 174 s each on 16 vCPUs (AMD EPYC, Intel Xeon)."]}